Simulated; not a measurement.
{"formula": "NiAl12", "space_group": "Im-3", "property": "Bader charges", "method": {"name": "r²SCAN, with Bader's analysis of the density", "program": "our DFT code", "known_error": "In our tests on over 100 crystals, our DFT code's and VASP's mean charges of an element differed by 0.01 e in the median, and by about 0.3 e at most, in perchlorates, where our DFT code's match a calculation with all the electrons."}, "notes": ["A Bader charge is not an oxidation state: in a salt it's usually smaller, and in an alloy it also counts how the atoms share the space.", "Our own script averages the atoms' charges, and gives any maximum of the density on a bond between two like atoms of a non-metal or metalloid to those atoms.", "Electrons between the atoms, as in an electride, count as an atom's unless the density has a maximum there."], "structure": {"cell": {"a": 7.445}, "sites": [["Ni", "2a", 0, 0, 0], ["Al", "24g", 0, 0.1874, 0.3066]], "relaxed_in": "r²SCAN", "starting_structure": "a guess, made by putting other elements into another crystal's structure, and relaxing or resizing it with learned potentials"}, "values": {"mean_charges_e": {"Ni": -1.99, "Al": 0.17}, "mean_basin_volumes_Å3": {"Ni": 20.1, "Al": 15.5}}, "ground_state": {"method": "r²SCAN", "program": "our DFT code", "energy_above_hull_meV_per_atom": 85, "magnetic_order": "none"}, "run_times": {"this_property": ["Our DFT code, r²SCAN single point with Bader charges (13 atoms, 8×8×8 k-mesh): 32 s on 4 vCPUs (AMD EPYC)."]}}